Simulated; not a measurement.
{"property": "segregation of a dopant, solute or vacancy to a planar fault", "host": "CdS", "host_structure": "wurtzite", "fault": "I2 stacking fault on (0 0 0 1)", "guest": "a vacancy of S, neutral", "series": ["Guests on sites of S at the I2 stacking fault on (0 0 0 1) in wurtzite CdS"], "definition": "A segregation energy is that of the cell with the guest at a site, less that with it at the reference, 13.1 Å from the fault's middle. A negative one means that the fault binds the guest. The record is for this charge alone, which needn't be the stable one.", "method": "r²SCAN, with plane waves and PAW, in a fixed periodic cell of 192 sites, in which the faults lie 27 Å apart and the guest 14.4 Å from its images. The learned potential PET-MAD, which knows no charge, relaxed 15 starts, with the guest or its neighbours pushed off each site. r²SCAN relaxed every atom, from each ideal site and from a form off it, shaken and without symmetry. The plane waves faded out smoothly about a cutoff of 390 eV, with Gaussian smearing of 0.01 eV, and energies are taken to zero width. The k-mesh was 2×2×1, shifted off Γ. The DFT code's search for lower electronic states ran on each final structure, and included magnetic ones. HSE06 and PBEsol repeated the main sites as single points on r²SCAN's structures, at 300 and 300 eV. The structures were scaled by 0.991 for PBEsol, which brings the pure host to that functional's own volume. There is no spin–orbit coupling, and no vibration or temperature. Neighbours are listed out to 3.10 Å, or to 1.22 times the nearest one's distance if that is more. Each site was also relaxed from two starts with two of its neighbours drawn together, and from two with three.", "known_errors": "No segregation energy has been checked against a measurement. Wider or longer cells moved ten guests' energies by 0.003 eV (3%) on average, and at most by 0.019. A search with about three times the starts, and harder shakes, changed one of 32 cases drawn at random by over 0.01 eV: an interstitial H, by 0.08. None of those guests had a lone pair.", "segregation_energy_on_the_site_nearest_the_fault's_middle_eV": {"r2SCAN": 0.012, "HSE06": 0.018, "PBEsol": 0.014}, "agreement": "The methods agree on the sign. They span 0.006, or 41% of their mean size.", "lowest_site_near_the_fault": {"height_ang": -3.8, "segregation_energy_eV": {"r2SCAN": -0.007, "HSE06": -0.005, "PBEsol": -0.008}}, "sites": [{"height_ang": -0.42, "segregation_energy_eV": {"r2SCAN": 0.012, "HSE06": 0.018, "PBEsol": 0.014}, "r2SCAN": {"without_the_guest": {"stacking": "cubic", "neighbours_ang": "3 Cd at 2.545, 1 Cd at 2.550", "bader_charge_e": -0.94}, "neighbours_ang": "1 Cd at 1.951, 2 Cd at 1.958, 1 Cd at 3.013", "gap_on_a_mesh_that_misses_the_band_edges_eV": 2.12}}, {"height_ang": 2.97, "segregation_energy_eV": {"r2SCAN": 0.017, "HSE06": 0.023, "PBEsol": 0.02}, "r2SCAN": {"without_the_guest": {"stacking": "cubic", "neighbours_ang": "4 Cd at 2.547", "bader_charge_e": -0.94}, "neighbours_ang": "1 Cd at 1.949, 2 Cd at 1.962, 1 Cd at 3.002", "gap_on_a_mesh_that_misses_the_band_edges_eV": 2.15}}, {"height_ang": -3.8, "segregation_energy_eV": {"r2SCAN": -0.007, "HSE06": -0.005, "PBEsol": -0.008}, "r2SCAN": {"without_the_guest": {"stacking": "hexagonal", "neighbours_ang": "3 Cd at 2.544, 1 Cd at 2.549", "bader_charge_e": -0.94}, "neighbours_ang": "1 Cd at 1.950, 2 Cd at 1.958, 1 Cd at 2.995", "gap_on_a_mesh_that_misses_the_band_edges_eV": 2.09}}, {"height_ang": -10.57, "segregation_energy_eV": {"r2SCAN": 0.0}, "r2SCAN": {"without_the_guest": {"stacking": "hexagonal", "neighbours_ang": "4 Cd at 2.546", "bader_charge_e": -0.95}, "neighbours_ang": "1 Cd at 1.941, 2 Cd at 1.965, 1 Cd at 2.992", "gap_on_a_mesh_that_misses_the_band_edges_eV": 2.09}}, {"height_ang": 13.12, "role": "the reference", "stands_at_eV": 0.0, "r2SCAN": {"without_the_guest": {"stacking": "hexagonal", "neighbours_ang": "4 Cd at 2.546", "bader_charge_e": -0.95}, "neighbours_ang": "1 Cd at 1.943, 2 Cd at 1.965, 1 Cd at 2.989", "gap_on_a_mesh_that_misses_the_band_edges_eV": 2.11}}], "relaxation_volume_at_the_reference_from_the_cell's_pressure_r2SCAN_ang3": -28.1, "clean_fault_r2SCAN": {"energy_mJ_per_m2": 12.5, "expansion_along_the_normal_ang": 0.011, "volume_for_each_site_ang3": 25.41}, "perfect_crystal_r2SCAN": {"space_group": "P6_3mc (186)", "unstrained_cell_to_which_the_indices_refer": {"a_ang": 4.164, "b_ang": 4.164, "c_ang": 6.765, "alpha": 90.0, "beta": 90.0, "gamma": 120.0}, "bulk_modulus_at_fixed_shape_and_sites_GPa": 60, "unstrained_gap_eV": 1.64}, "structures_r2SCAN": {"about": "The atoms are those nearest the guest, in Å from it, with z along the fault's normal.", "cell_ang": [[12.492, -7.212, 0.0], [0.0, 14.424, 0.0], [-2.082, -1.202, 27.071]], "at_a_height_of_-0.42_ang": ["Cd 0.000 0.141 -1.946", "Cd 1.564 1.027 0.576", "Cd -1.565 1.027 0.577", "Cd 0.000 -2.853 0.969", "S -1.945 -1.100 -3.233", "S 1.945 -1.100 -3.234", "S 2.006 1.147 3.183", "S -2.007 1.147 3.183", "S 3.962 0.035 0.026", "S -3.963 0.035 0.026", "S 0.000 2.372 -3.312", "S 2.045 3.537 0.000", "S -2.045 3.538 0.000", "S 0.000 -2.425 3.411", "S -2.126 -3.640 -0.017", "S 2.127 -3.640 -0.018"], "at_the_reference": ["Cd -0.154 0.089 -1.935", "Cd -1.683 -0.837 0.573", "Cd -0.117 1.876 0.573", "Cd 2.448 -1.413 0.974", "S 1.895 -1.095 -3.195", "S -2.002 -1.168 3.181", "S 0.010 2.317 3.181", "S 1.951 3.445 0.022", "S -2.008 -3.412 0.022", "S -2.032 -1.134 -3.288", "S -0.034 2.326 -3.289", "S -4.096 0.002 -0.004", "S -2.050 3.546 -0.004", "S 2.093 -1.208 3.421", "S 4.205 0.023 -0.012", "S 2.082 -3.653 -0.012", "Cd -0.031 0.018 4.238"]}, "run_times": ["r²SCAN relaxation of the perfect crystal, in the DFT code (4 atoms): 13 s on 8 vCPUs (AMD EPYC).", "r²SCAN relaxation of a fault, with single points of it and of the perfect crystal, in the DFT code (16 atoms): 48 s on 16 vCPUs (AMD EPYC).", "a search of a guest's sites and forms on the learned potential PET-MAD (192 atoms): 59 s on 16 vCPUs (Intel Xeon).", "r²SCAN runs of the wide cell without a guest, in the DFT code, 2 runs (192 atoms): 67 to 212 s each on 16 vCPUs (Intel Xeon).", "r²SCAN relaxation and single point of a guest at one site, in the DFT code, 30 runs (191 atoms): 488 to 2,947 s each on 16 vCPUs (AMD EPYC, AMD EPYC 9755, Intel Xeon).", "HSE06 single points on r²SCAN's structures, in the DFT code (191 atoms): 92 s on one H100.", "PBEsol search for the perfect crystal's volume, in the DFT code (4 atoms): 5 s on 8 vCPUs (AMD EPYC).", "PBEsol single points on r²SCAN's structures, in the DFT code, 4 runs (191 atoms): 386 to 470 s each on 16 vCPUs (AMD EPYC 9755)."]}